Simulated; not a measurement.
{"formula": "V4SiAs2", "space_group": "I4/mcm", "property": "magnetocrystalline anisotropy and orbital moments", "method": {"name": "r²SCAN with spin–orbit coupling, in the projected form, by second variation, summed by tetrahedra, without the spins' canting", "program": "dft", "known_error": "On 20 ferromagnetic metals in our tests, given their measured structures and orders, it had the measured easy direction for 16 and the anisotropy constant within a factor of two for 10, but another order can reverse its sign. r²SCAN has no unique form for spins that can tilt. On 60 random magnets with small cells, in the DFT code but with smearing, older PAW data and coarser k-meshes, the spin–orbit part in its multicollinear form, which we trust less, differed from the projected form's by a median of 21%, and had the other sign for 6."}, "notes": ["The anisotropy is for 0 K, and includes the dipolar energy. We haven't tested the orbital moments against measurements.", "The remaining notes are on the crystal's structure and ground state.", "r²SCAN can give a metal moments that are too large, or that the real one lacks, and can choose the wrong order."], "values": {"anisotropy_constant_MJ_per_m3": -0.52, "anisotropy_energy_meV_per_magnetic_atom": -0.083, "easy_plane_at_right_angles_to": "c", "direction_is_clear_of_the_k_point_error": true, "orbital_moments_μB": {"spins along c": {"V": -0.009}, "spins along a": {"V": -0.009}}}, "structure": {"cell": {"a": 9.477, "c": 4.589}, "sites": [["V", "16k", 0.0829, 0.2158, 0], ["Si", "4a", 0, 0, 0.25], ["As", "8h", 0.1505, 0.6505, 0]], "relaxed_in": "r²SCAN", "starting_structure": "a guess, made by putting other elements into another crystal's structure, and relaxing or resizing it with learned potentials"}, "ground_state": {"method": "r²SCAN", "program": "dft", "energy_above_hull_meV_per_atom": 45, "magnetic_order": "antiferromagnetic"}, "notes_on_the_results": {"notes": ["In the calculated order, spins are opposed in all of the V–V pairs at 2.70 Å and in all at 2.78 Å. The real crystal's pattern can be another.", "Spin–orbit coupling is added to the collinear state by second variation. In r²SCAN the spin moments within atomic spheres are V ±1.12 μB.", "The spins lie in the plane at right angles to c. Along c they cost 0.083 meV per magnetic atom more, so K = −0.52 MJ/m³, to within about 0.08 from the k-points and how they are summed.", "In meV per magnetic atom, the energy along a less that along c is made of −0.050 from spin–orbit coupling in second variation with smearing, −0.025 from removing the smearing and −0.008 from the dipolar fields between the atoms (without a sample's shape). Half the change in each element's spin–orbit energy is V −0.026, Si −0.002, As −0.022. That splits what two elements cause together equally between them, and would add up to the first part if second order were exact.", "Orbital moments are means over a site's atoms, projected on orthogonalised (Löwdin) atomic orbitals, in second variation, and positive where parallel to the atom's spin.", "The dipolar part is summed over the spin density of the run without spin–orbit coupling. It leaves out each atom's field on itself, taking an atom to be all the points that lie nearest to it.", "In its projected form, r²SCAN sees the spin density only along the direction that is being tested, so a tilt of the spins away from that direction has no exchange field. Symmetry lets the spins cant when they lie along some of these directions. The projected form leaves out the energy of that canting, which can exceed the whole anisotropy, and reverse its sign.", "The finest k-mesh has 5,184 points. The directions' energies are summed on it by tetrahedra, which have no smearing but converge more slowly with the k-mesh. The density, the spin and orbital moments and the elements' shares have a Gaussian smearing of 0.1 eV. The PAW data and the cutoff, of 429 eV, are the defaults of the DFT code."]}, "run_times": {"this_property": ["r²SCAN single point (14 atoms, 192 k-points, spin-polarised): 34 s on 4 vCPUs (Intel Xeon).", "NumPy and SciPy, dipolar sum over the spin density: 10 s on 4 vCPUs (Intel Xeon).", "r²SCAN single point with force-theorem magnetic anisotropy, continued from the converged state, 2 runs (14 atoms, 192 k-points, spin-polarised): 5.1 min (1,536-point k-mesh for the non-self-consistent bands) and 13 min (5,184-point k-mesh for the non-self-consistent bands) on 4 vCPUs (Intel Xeon).", "Together these used 76 vCPU-minutes."]}}